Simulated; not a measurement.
{"reaction": "Si(CH3)3(N(CH3)2) + B(OH)(OSiH3)2 → Si(CH3)3(OB(OSiH3)2) + HN(CH3)2", "site": "B(OH)(OSiH3)2 stands for boron's hydroxyl. The surface is silica.", "what": "Exchange. It breaks Si–N and H–O, and makes Si–O and H–N.", "about": "In area-selective deposition, unwanted growth often starts at a few sites or flaws of the surface that should stay bare. This is one first reaction at such a site, of a precursor, a fragment of one, an inhibitor, a co-reactant or a by-product. The second reactant is a small molecule that stands for one site of a surface, and its other groups only cap the bonds that would go on into the solid. It's free in the gas, so it lacks the solid's stiffness, crowding and neighbouring sites, and a cap that bends round and binds can set a value or a trend. Each molecule is taken as a monomer, though some dimerise, as many of Al's do. The entropies and rates are those of two free molecules, so they don't give a chance of sticking to a surface. The reaction was listed by rule, so the same pair may react faster in another way, and its molecules may never have been made. A complex may be held by a cap, and needn't be the lowest. Formulas show which atoms were joined at the start, and no multiple bonds.", "method": {"program": "PySCF 2.15.1, in Gaussian basis sets with density fitting. Elements beyond Kr have scalar-relativistic core potentials, and lighter ones no relativity.", "search": "The learned potential OrbMol-v2 searched each molecule's shapes, conformers and spins. It sought the path from random guesses with the bonds half made, and by drawing the free molecules together, and followed each saddle down on both sides. Isomers of one complex are taken to interconvert freely.", "structures": "The lowest few forms of each molecule and the lowest path's saddles were relaxed in ωB97X-D3(BJ), in def2-TZVP with def2-SVP on C and H. So were that path's intermediates, and the reactants' complex and the deepest one where the potential binds them by over 34 kJ/mol, in one whole spin. That functional also gave the harmonic vibrations (by finite differences), the dipoles, the Mayer bond orders and the Hirshfeld charges, whose free atoms are spherical, spin-restricted Hartree–Fock ones.", "energies": "Single points on those structures in def2-TZVPD, with no counterpoise correction. ωB97M-V is the main method, and each molecule has the spin that is lowest in it. Open shells are unrestricted, and so is a singlet saddle, pair's complex or molecule with a partly filled d shell, where ωB97X-D3(BJ) finds that lower. Those states were tested for stability only in that functional, from which the others start. The d⁰ molecules of Cr, Ru and Os were tested too, unless a doubt says otherwise, but are taken as open shells only where all four functionals prefer that by 8 kJ/mol or more, since exact exchange favours it. Other singlet molecules are restricted and untested. r²SCAN has no exact exchange, and usually puts barriers too low. Spin–orbit coupling is left out, but for the levels of free O, OH and halogen atoms, which are from separate first-order PBE0 runs in our DFT code.", "thermal_terms": "Ideal gases at 1 bar, of rigid rotors with unscaled harmonic vibrations, each in one conformer. The entropy of modes under about 100 cm⁻¹ is damped by Grimme's formula. All the methods share these terms.", "rates": "Transition-state theory from the free reactants over each saddle, with Eckart's tunnelling. That is in series with their meeting, as hard spheres 5 Å across, and with the products' parting, by detailed balance with such a meeting (or for a single product, with its falling apart at kT/h). They're forward rates, in the limit of high pressure, with any complex in a steady state. An error of 10 kJ/mol changes one eightfold at 300 °C. The shared entropies' error can be tenfold too, and isn't in the spread."}, "known_errors": ["Against measurements on small molecules, ωB97M-V missed three of our five marks. Its reaction enthalpies are off by 7 kJ/mol on average (8%) in 27 cases with no transition metal, which passed, and by 20 (24%) in 14 with one, which missed. Its 16 rates of abstraction are off threefold on average, which passed. Its 12 other rates are off twentyfold, and their changes between like cases by 106%, which missed. The worst are its only two of transition metals: Ti(NMe2)4 with NH3 is ten million times too slow, for no known reason, and Fe(CO)4 with H2, which changes spin, 20,000 times too fast. Its 20 activation energies are off by 7 kJ/mol (42%), which missed. In that order CCSD(T), which lacks that Ti case, is off by 6%, 16%, elevenfold, eightfold and 21%. Four more cases have no calculated rate. Nearly all the rates are of silanes and germanes, and none is of Mo, W, Ru, Rh or Ir, nor of an exchange between centres, a silylation, an addition to an oxo or a transfer of O.", "In 47 random cases with a rate, most of them small, a separate search from other random starts gave one over ten times higher in 1 (2%), by 300,000 times, and over ten times lower in 2.", "DFT refines only the potential's lowest saddle for a stage, unless that fails. ", "No site's model was checked against a measurement on a surface. So a small difference between two sites may be chance."], "molecules": {"Si(CH3)3(N(CH3)2)": {"spin": "singlet", "reacting_bonds": ["Si–N 1.74 Å, order 1.07"], "charges_e": ["Si +0.41"], "dipole_D": 0.31, "symmetry_number": 1}, "B(OH)(OSiH3)2": {"spin": "singlet", "reacting_bonds": ["H–O 0.96 Å, order 0.91"], "dipole_D": 0.68, "symmetry_number": 1}, "Si(CH3)3(OB(OSiH3)2)": {"spin": "singlet", "reacting_bonds": ["Si–O 1.68 Å, order 1.01"], "charges_e": ["Si +0.46"], "dipole_D": 1.12, "symmetry_number": 1}, "HN(CH3)2": {"spin": "singlet", "reacting_bonds": ["H–N 1.01 Å, order 0.98"], "dipole_D": 1.07, "symmetry_number": 1}}, "reaction_enthalpy_at_298_K_kJ_mol": {"ωB97M-V": -60.1, "PW6B95-D3(BJ)": -62.3, "PBE0-D3(BJ)": -57.7, "r²SCAN-D4": -62.4, "range": "4.7 kJ/mol, 8% of their mean size", "signs": "agree"}, "of_which_zero_point_kJ_mol": 1.5, "reaction_entropy_at_298_K_J_mol_K": -11.7, "ωB97M-V_reaction_free_energy_at_1_bar_kJ_mol": {"100 °C": -55.4, "200 °C": -53.5, "300 °C": -51.5, "400 °C": -49.4}, "paths": [{"whole_spin": "singlet", "tries": 224, "path": "The lowest found. A lower one may exist.", "stages": [{"saddle_between": "the reactants' complex and the products' complex, by descents on the potential, whose saddle is like this one", "imaginary_mode_cm-1": "85i", "enthalpy_over_the_free_reactants_at_298_K_kJ_mol": {"ωB97M-V": 36.3, "PW6B95-D3(BJ)": 40.0, "PBE0-D3(BJ)": 37.8, "r²SCAN-D4": 34.4, "range": "5.6 kJ/mol, 15% of their mean size", "signs": "agree"}, "of_which_zero_point_kJ_mol": 8.6, "entropy_at_298_K_J_mol_K": -197.2, "parting": ["Si–N 1.89 Å, order 0.77", "H–O 1.55 Å, order 0.13"], "forming": ["Si–O 2.46 Å, order 0.20", "H–N 1.06 Å, order 0.85"], "charge_on_the_first_reactants_atoms_e": 0.4, "structure_Å": "C 0.00 0.00 0.00; H 0.09 -0.39 -1.02; H 0.68 -0.55 0.67; H -1.04 -0.14 0.34; N 0.34 1.44 0.00; C 0.00 2.09 1.27; H 0.54 1.60 2.10; H 0.29 3.15 1.23; H -1.08 2.02 1.45; Si 2.08 1.82 -0.65; C 3.08 1.22 0.84; H 4.15 1.35 0.60; H 2.89 1.80 1.76; H 2.94 0.15 1.07; C 2.61 0.74 -2.07; H 2.73 1.37 -2.96; H 1.86 -0.02 -2.32; H 3.56 0.23 -1.84; C 2.36 3.66 -0.75; H 1.46 4.22 -0.47; H 3.19 3.98 -0.10; H 2.58 3.92 -1.79; O 0.30 2.39 -2.23; H -0.14 1.89 -0.83; B 0.29 2.93 -3.43; O 1.45 3.30 -4.12; Si 1.49 3.98 -5.62; H 0.91 3.07 -6.65; H 0.78 5.28 -5.66; H 2.92 4.21 -5.94; O -0.91 3.17 -4.13; Si -2.34 2.75 -3.43; H -2.57 3.47 -2.15; H -2.42 1.28 -3.16; H -3.42 3.11 -4.38"}], "lowest_complexes_found": [{"what": "the products' complex", "enthalpy_over_the_free_reactants_at_298_K_kJ_mol": {"ωB97M-V": -119.5, "PW6B95-D3(BJ)": -113.7, "PBE0-D3(BJ)": -115.3, "r²SCAN-D4": -119.9, "range": "6.2 kJ/mol, 5% of their mean size", "signs": "agree"}, "entropy_at_298_K_J_mol_K": -210.3, "parting": ["Si–N 3.92 Å, order 0.00", "H–O 2.57 Å, order 0.00"], "forming": ["Si–O 1.65 Å, order 1.09", "H–N 1.02 Å, order 0.92"], "other_bonds_between_the_two": ["N–B 1.68 Å, order 0.73"], "charge_on_the_first_reactants_atoms_e": 0.42}, {"what": "the reactants' complex", "enthalpy_over_the_free_reactants_at_298_K_kJ_mol": {"ωB97M-V": -41.3, "PW6B95-D3(BJ)": -37.0, "PBE0-D3(BJ)": -44.2, "r²SCAN-D4": -45.0, "range": "8.0 kJ/mol, 19% of their mean size", "signs": "agree"}, "entropy_at_298_K_J_mol_K": -172.7, "parting": ["Si–N 1.76 Å, order 0.94", "H–O 1.00 Å, order 0.85"], "forming": ["Si–O 3.62 Å, order 0.00", "H–N 1.76 Å, order 0.11"], "charge_on_the_first_reactants_atoms_e": 0.14}]}], "rates": {"°C": [100, 200, 300, 400], "log10_rate_constant_cm3_per_molecule_and_s": {"ωB97M-V": [-21.9, -20.8, -20.0, -19.5], "PW6B95-D3(BJ)": [-22.4, -21.2, -20.3, -19.8], "PBE0-D3(BJ)": [-22.1, -20.9, -20.1, -19.6], "r²SCAN-D4": [-21.6, -20.6, -19.8, -19.3], "range": [0.8, 0.6, 0.5, 0.5]}, "ωB97M-V_log10_chance_per_collision": [-12.4, -11.3, -10.6, -10.0], "ωB97M-V_limited_at_300_°C_by": "a saddle", "ωB97M-V_tunnelling_factor_at_the_highest_saddle": [1.0, 1.0, 1.0, 1.0]}, "doubts": ["Some of these results are doubtful; see the notes after them."], "notes_on_the_results": {"doubts": ["On the potential the singlet saddle's descent towards the products stops in a strained form, about 74 kJ/mol over them. The way between the two wasn't sought, so the barrier may be higher."]}, "run_times": ["search over shapes, conformers and spins, with the learned potential OrbMol-v2, 3 runs (10 to 22 atoms): 25 to 74 s each on 4 vCPUs (AMD EPYC).", "ωB97X-D3(BJ) relaxations and vibrations, and single points in four functionals, in PySCF, 2 runs (13 to 22 atoms): 347 to 660 s each on 8 vCPUs (AMD EPYC).", "search over shapes, conformers and spins, with the learned potential OrbMol-v2 (25 atoms): 72 s on 16 vCPUs (Intel Xeon).", "ωB97X-D3(BJ) relaxations and vibrations, and single points in four functionals, in PySCF (25 atoms): 2,325 s on 16 vCPUs (AMD EPYC).", "ωB97X-D3(BJ) relaxations and vibrations, and single points in four functionals, in PySCF (10 atoms): 95 s on 4 vCPUs (AMD EPYC).", "search for a reaction's path, with the learned potential OrbMol-v2, 2 runs (35 atoms): 1,896 to 1,986 s each on 16 vCPUs (AMD EPYC).", "ωB97X-D3(BJ) saddle search and vibrations, and single points in four functionals, in PySCF (35 atoms): 3,677 s on 32 vCPUs (AMD EPYC).", "ωB97X-D3(BJ) relaxation of a complex, its vibrations, and single points in four functionals, in PySCF, 2 runs (35 atoms): 3,509 to 4,437 s each on 32 vCPUs (AMD EPYC, Intel Xeon)."]}